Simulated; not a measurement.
{"formula": "Sr4Pt2Cu", "space_group": "R-3m", "property": "plasma frequency and Fermi velocity", "method": {"name": "r²SCAN", "program": "The DFT code and BoltzTraP2 26.3.1", "known_error": "In our tests on 28 metals, its plasma frequencies missed the measured ones by 13% in the median and were mostly too high, most of all in the magnets Fe and FeSn, at 1.7 and 2.6 times the measured."}, "notes": ["BoltzTraP2 interpolated the bands from 290 irreducible k-points. The sums over the Fermi surface are at 300 K, without spin–orbit coupling. The plasma frequency is Drude's, unscreened. All electrons are taken to have one mean free path λ, which isn't calculated. Correlations that make electrons heavier are left out."], "values": {"plasma_frequency_eV": 2.98, "rms_fermi_velocity_1e5_m_per_s": 3.92, "resistivity_times_mean_free_path_1e-16_ohm_m2": 23.3, "lowest_plasma_frequency_eV": 2.98, "highest_plasma_frequency_eV": 3.0, "resistivity_times_mean_free_path_along_best_axis_1e-16_ohm_m2": 22.0, "resistivity_times_mean_free_path_along_worst_axis_1e-16_ohm_m2": 24.0}, "structure": {"cell": {"a": 5.199, "c": 25.532}, "sites": [["Sr", "6c", 0, 0, 0.1253], ["Sr", "6c", 0, 0, 0.3755], ["Pt", "6c", 0, 0, 0.2506], ["Cu", "3a", 0, 0, 0]], "relaxed_in": "r²SCAN", "starting_structure": "a guess, made by putting other elements into a known structure and scaling its cell"}, "ground_state": {"method": "r²SCAN", "program": "dft", "energy_above_hull_meV_per_atom": 92, "magnetic_order": "none"}, "notes_on_the_results": {"notes": ["The plasma frequency is 2.98 eV in the ab plane and 3.00 along c, with a root mean square of 2.98. On their own k-mesh, these sums have 0.63 states per eV and atom at the Fermi level.", "The resistivity times λ is 24.0 × 10⁻¹⁶ Ω m² in the ab plane and 22.0 along c, with a harmonic mean of 23.3."]}, "run_times": {"this_property": ["r²SCAN single point with band energies, 2 runs (7 atoms, 256 k-points): 14 s (bands at 132 k-points) and 17 s (bands at 48 k-points) on 4 vCPUs (AMD EPYC).", "r²SCAN single point with band energies, 3 runs (7 atoms, 256 k-points): from 9 s (bands at 290 k-points) to 12 s (bands at 320 k-points) on 16 vCPUs (AMD EPYC), summing to 32 s.", "BoltzTraP2, band interpolation and Boltzmann transport, 3 runs (7 atoms, 4 bands): from 3 s (48 irreducible k-points) to 3 s (290 irreducible k-points) on 4 vCPUs (AMD EPYC), summing to 9 s.", "Together these used 11 vCPU-minutes."]}}